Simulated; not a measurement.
{"material": "Pbam Ca₂SnO₄(010) on Pnma LaRhO₃(110)", "family": "junctions of semiconductors and insulators", "design": {"substrate": "LaRhO3", "film": "Ca2SnO4", "fit": 1}, "method": "One abrupt interface between two stoichiometric slabs in vacuum, at 0 K, with the film strained to the substrate. Indices are on the axes of each space group's standard setting. Each crystal was relaxed beforehand in r²SCAN+rVV10 in VASP. The learned potential PET-MAD ranked its faces and endings, and with D3 chose the arrangement, and but for magnetic metals and some other magnets set the film's thinning and inner displacements and each slab's far face, which DFT holds as they are. r²SCAN+rVV10 in our DFT code (PAW, 480 eV, dipole correction) relaxed up to 6 Å on each side of the interface, and the same atoms of each slab alone, for up to three pairs of endings. The values are those of the pair with the highest work of separation less the cost of its two cuts, which is the potential's less what the bare slabs gain in DFT. Band edges are those of the unstrained bulk crystals in HSE06, plus any spin–orbit shift from r²SCAN in VASP, lined up by the atoms' potentials in each slab's middle, and followed to the interface along any field there.", "check_against_measurements": {"summary": "The valence offsets were compared with published measurements on 103 pairs, whatever face was measured, and the conduction offsets on 40, many of them derived from measured gaps. They were 0.91 and 0.93 eV off (root mean square). Half of the valence offsets were within 0.38 eV, but 19 missed by over 1 eV, and the worst by 3.9 eV. Sorted afterwards, those with a face that is said to be made neutral by a partly filled plane, or with a warning of a field, did no better than predicting no change, and those with a gap of over 6 eV were about 1.2 eV off. The work and the dipole are unchecked. About a fifth of the library was added after this comparison: most of its magnets, ordered alloys and semimetals, every crystal of over 24 atoms, and those with Pr, Nd or a noble gas.", "properties": {"valence offset": {"bar": "missed, with a mean error in a change of 0.92 eV, against a bar of 0.35 and 1.76 for predicting no change", "least_change_taken_as_resolved": "0.95 eV"}, "conduction offset": {"bar": "missed, with a mean error in a change of 0.70 eV, against a bar of 0.35 and 1.42 for predicting no change", "least_change_taken_as_resolved": "0.95 eV"}}}, "warnings": ["Nothing tests how far the two crystals would react in time, or whether this interface could be grown. Other faces, endings or oxygen contents can give very different values."], "caution": "Some of these results are doubtful; see the notes after them.", "substrate": {"formula": "LaRhO3", "space_group": "Pnma", "lattice_lengths_A": [5.721, 7.881, 5.514], "face": "(110)", "cells_in_the_ending": 1, "outer_planes_before_relaxing": "Rh, LaO at 0.8 Å, O₄ at 1.2 Å, LaO at 1.5 Å (the cut goes through a plane of Rh₂, and leaves it partly filled, with Rh)", "on_the_relaxed_bare_face": "each element's outermost atom lies at a depth of 0.0 Å for Rh, 0.2 Å for O and 0.3 Å for La", "hse06_gap_eV": 2.15, "r2scan_rvv10_gap_without_spin_orbit_coupling_eV": 0.87, "spin_orbit_coupling_included": true, "bare_ionisation_energy_eV": 4.74, "bare_electron_affinity_eV": 2.59}, "film": {"formula": "Ca2SnO4", "space_group": "Pbam", "lattice_lengths_A": [5.748, 9.68, 3.268], "face": "(010)", "cells_in_the_ending": 1, "outer_planes_before_relaxing": "O, Sn at 0.5 Å, O at 1.0 Å, CaO at 2.3 Å", "on_the_relaxed_bare_face": "each element's outermost atom lies at a depth of 0.0 Å for O, 0.6 Å for Sn and 2.2 Å for Ca", "note": "The lattice lengths are the unstrained crystal's, and the bare levels the strained film's.", "hse06_gap_eV": 4.47, "r2scan_rvv10_gap_without_spin_orbit_coupling_eV": 3.46, "spin_orbit_coupling_included": true, "bare_ionisation_energy_eV": 7.89, "bare_electron_affinity_eV": 3.42}, "fit": "3 cells of Ca₂SnO₄(010) on 1 of LaRhO₃(110), with [100] along [001], in 53.7 Å² and 184 atoms; the film is strained by −0.7% and −4.1% in the plane and +2.6% along its normal", "values": {"valence_offset_eV": -2.09, "conduction_offset_eV": 0.24, "work_of_separation_J_per_m2": 1.8, "shortest_distance_across_A": 2.01, "interface_dipole_eV": 1.06, "alignment": "straddling (type I), with the lower conduction edge in LaRhO₃ and the higher valence edge in LaRhO₃"}, "standard_errors": {"work_of_separation_J_per_m2": 0.07, "valence_offset_eV": 0.13, "conduction_offset_eV": 0.13, "interface_dipole_eV": 0.96, "shortest_distance_across_A": 0.04}, "definitions": {"valence_offset_eV": "The film's valence edge less the substrate's.", "conduction_offset_eV": "The film's conduction edge less the substrate's.", "work_of_separation_J_per_m2": "The energy to part the interface into two relaxed slabs, with the film still strained.", "shortest_distance_across_A": "The shortest distance between an atom of the substrate and one of the film.", "interface_dipole_eV": "How far joining raises the film's levels against the substrate's, from where a common vacuum level puts them.", "standard_errors": "Rough allowances for tied endings, a field in a slab, charge in r²SCAN's bands or a semimetal's gap on the k-mesh. They aren't statistical, and leave out the method's own error."}, "search": ["the learned potential PET-MAD, with D3's dispersion, relaxed 96 placings of 3 pairs of endings, and has a work of separation of 1.80 J/m² for this one", "LaRhO₃ ends, before relaxing and in one cell of its face, in Rh, LaO at 0.8 Å, O₄ at 1.2 Å, LaO at 1.5 Å (the cut goes through a plane of Rh₂, and leaves it partly filled, with Rh)", "Ca₂SnO₄ ends, before relaxing and in one cell of its face, in O, Sn at 0.5 Å, O at 1.0 Å, CaO at 2.3 Å"], "other_endings": ["in the same DFT with Ca₂SnO₄ ending in CaO, O at 1.4 Å, Sn at 1.9 Å, O at 2.3 Å, which ranks 0.03 J/m² behind: valence offset −1.84 eV, conduction offset +0.49 eV, dipole −0.86 eV and work of separation 1.67 J/m², with a bare ionisation energy of 5.72 eV for Ca₂SnO₄ and O–Rh nearest across (its joined cell's furthest atom, of La, moved 0.60 Å)", "in the same DFT with Ca₂SnO₄ ending in CaO, CaO at 1.3 Å, O at 2.6 Å, which ranks 0.12 J/m² behind: valence offset −1.52 eV, conduction offset +0.81 eV, dipole −0.39 eV and work of separation 1.68 J/m², with a bare ionisation energy of 5.87 eV for Ca₂SnO₄ and O–Rh nearest across (its joined cell's furthest atom, of Rh, moved 0.85 Å; less sure, for next to no gap in the joined cell and the start of a reaction or of mixing)", "another pair of endings ties with the first, in this ranking or in the potential's alone, so its values could have come first"], "bonding": "shortest distance across 2.01 Å (Sn–O, the film's atom first); contacts within 1.17 times their covalent radii and 0.7 Å of both atoms' shortest: Sn–O 3.7 per nm² at 2.01–2.07 Å, O–Rh 3.7 per nm² at 2.14–2.16 Å, O–La 5.6 per nm² at 2.44–2.82 Å", "structure": {"cell_A": [[5.514, 0.0, 0.0], [0.0, 9.739, 0.0], [0.0, 0.0, 56.0]], "symbols": "Rh O La O O O O La O Rh Rh O La O O O O La O Rh Rh O La O O O O La O Rh Rh O La O O O O La O Rh Rh O La O O O O La O Rh Rh O La O O O O La O Rh Rh O La O O O O La O Rh Rh O La O O O O La O Rh Rh O La O O O O La O Rh Rh O La O O O O La O Rh Ca O O Ca O Sn O Ca O O Ca O Sn O Ca O O Ca O Sn O Ca O O Ca O Sn O Ca O O Ca O Sn O Ca O O Ca O Sn O Ca O O Ca O Sn O Ca O O Ca O Sn O Ca O O Ca O Sn O Ca O O Ca O Sn O Ca O O Ca O Sn O Ca O O Ca O Sn O", "substrate_atoms": 100, "positions_from_the_learned_potential_A": [[0.21, 6.91, 7.19], [1.54, 5.68, 7.19], [5.51, 3.32, 7.57], [0.37, 8.79, 7.35], [1.34, 1.52, 7.78], [4.05, 1.09, 7.79], [3.32, 3.77, 7.83], [2.81, 8.91, 7.97], [4.05, 6.74, 8.07], [2.7, 5.4, 8.79], [0.07, 0.42, 8.81], [1.06, 4.32, 9.47], [2.74, 2.34, 9.66], [2.1, 7.17, 9.77], [1.75, 0.13, 10.0], [4.41, 8.94, 10.02], [5.1, 2.09, 9.98], [5.36, 6.79, 10.25], [3.85, 4.76, 10.43], [0.02, 3.71, 11.14], [2.74, 8.56, 11.14], [1.68, 2.71, 11.83], [0.08, 0.63, 12.01], [0.54, 5.37, 12.18], [1.08, 8.22, 12.29], [3.83, 7.25, 12.29], [3.29, 0.35, 12.39], [2.84, 5.09, 12.57], [4.44, 3.01, 12.75], [2.76, 2.02, 13.45], [0.0, 6.89, 13.45], [1.08, 1.03, 14.14], [2.67, 8.69, 14.32], [2.22, 3.69, 14.5], [1.68, 6.54, 14.6], [4.44, 5.57, 14.6], [4.98, 8.41, 14.71], [5.43, 3.41, 14.88], [3.83, 1.33, 15.06], [0.0, 0.34, 15.76], [2.76, 5.21, 15.76], [1.68, 9.09, 16.46], [0.08, 7.01, 16.64], [0.54, 2.01, 16.81], [1.08, 4.86, 16.92], [3.83, 3.89, 16.92], [3.29, 6.73, 17.02], [2.84, 1.73, 17.2], [4.44, 9.39, 17.38], [2.76, 8.4, 18.08], [0.0, 3.53, 18.08], [1.08, 7.41, 18.77], [2.67, 5.33, 18.95], [2.22, 0.33, 19.13], [1.68, 3.17, 19.23], [4.44, 2.21, 19.23], [4.98, 5.05, 19.34], [5.43, 0.05, 19.51], [3.83, 7.71, 19.69], [0.0, 6.72, 20.39], [2.76, 1.85, 20.39], [1.68, 5.73, 21.09], [0.08, 3.65, 21.27], [0.54, 8.39, 21.44], [1.08, 1.49, 21.55], [3.83, 0.53, 21.55], [3.29, 3.37, 21.65], [2.84, 8.11, 21.83], [4.44, 6.03, 22.01], [2.76, 5.04, 22.71], [0.0, 0.17, 22.71], [1.08, 4.05, 23.4], [2.67, 1.97, 23.58], [2.22, 6.71, 23.76], [1.68, 9.55, 23.86], [4.44, 8.59, 23.86], [4.97, 1.63, 23.97], [5.43, 6.44, 24.16], [3.84, 4.3, 24.26], [5.51, 3.32, 24.94], [2.73, 8.23, 25.09], [1.63, 2.31, 25.7], [0.01, 0.21, 26.0], [0.47, 4.96, 26.05], [1.0, 7.83, 26.12], [3.92, 6.91, 26.05], [3.21, 9.62, 26.5], [2.8, 4.88, 26.35], [4.42, 2.55, 26.43], [2.77, 1.7, 27.32], [5.46, 6.51, 27.39], [1.17, 0.83, 28.03], [2.43, 8.65, 28.74], [2.32, 3.51, 28.21], [1.74, 6.34, 28.22], [4.34, 5.13, 28.31], [4.82, 7.79, 28.74], [0.1, 3.09, 28.3], [4.0, 1.03, 28.87], [2.78, 5.03, 29.58], [2.66, 2.44, 48.81], [4.12, 0.81, 48.8], [1.36, 0.81, 47.71], [5.22, 2.44, 47.58], [3.35, 2.44, 46.23], [2.07, 0.81, 45.8], [0.79, 2.44, 45.34], [4.45, 2.44, 44.01], [2.81, 0.81, 43.91], [0.05, 0.81, 42.73], [1.69, 2.44, 42.63], [3.54, 2.42, 41.29], [4.82, 0.8, 40.84], [0.6, 2.43, 40.38], [2.44, 2.41, 39.05], [4.08, 0.79, 38.94], [1.32, 0.79, 37.76], [5.2, 2.41, 37.66], [3.35, 2.43, 36.32], [2.07, 0.8, 35.87], [0.78, 2.42, 35.42], [4.4, 2.38, 34.08], [2.8, 0.76, 34.0], [0.05, 0.73, 32.8], [1.6, 2.41, 32.71], [3.55, 2.28, 31.7], [4.78, 0.81, 30.86], [0.43, 2.5, 30.59], [2.66, 8.93, 48.81], [4.12, 7.31, 48.8], [1.36, 7.31, 47.71], [5.22, 8.93, 47.58], [3.35, 8.93, 46.23], [2.07, 7.31, 45.8], [0.79, 8.93, 45.34], [4.45, 8.93, 44.01], [2.81, 7.31, 43.91], [0.05, 7.31, 42.73], [1.69, 8.93, 42.63], [3.54, 8.91, 41.29], [4.82, 7.29, 40.84], [0.6, 8.92, 40.38], [2.44, 8.9, 39.05], [4.08, 7.28, 38.94], [1.32, 7.28, 37.76], [5.2, 8.9, 37.66], [3.35, 8.92, 36.32], [2.07, 7.29, 35.87], [0.77, 8.9, 35.47], [4.5, 8.91, 34.08], [2.82, 7.3, 33.98], [0.09, 7.29, 32.72], [1.79, 8.93, 32.59], [3.62, 8.9, 31.09], [5.07, 7.35, 30.74], [0.78, 9.05, 30.54], [2.66, 5.68, 48.81], [4.12, 4.06, 48.8], [1.36, 4.06, 47.71], [5.22, 5.68, 47.58], [3.35, 5.68, 46.23], [2.07, 4.06, 45.8], [0.79, 5.68, 45.34], [4.45, 5.68, 44.01], [2.81, 4.06, 43.91], [0.05, 4.06, 42.73], [1.69, 5.69, 42.63], [3.54, 5.67, 41.29], [4.82, 4.05, 40.84], [0.6, 5.67, 40.38], [2.44, 5.66, 39.05], [4.08, 4.03, 38.94], [1.32, 4.04, 37.76], [5.2, 5.66, 37.66], [3.35, 5.67, 36.32], [2.07, 4.05, 35.87], [0.78, 5.68, 35.46], [4.46, 5.72, 34.17], [2.79, 4.08, 33.97], [5.47, 4.11, 32.93], [1.7, 5.68, 32.67], [3.42, 6.18, 31.14], [4.59, 4.0, 31.15], [0.7, 5.38, 30.57]], "relaxed_positions_A": [[0.21, 6.91, 7.19], [1.54, 5.68, 7.19], [5.51, 3.32, 7.57], [0.37, 8.79, 7.35], [1.34, 1.52, 7.78], [4.05, 1.09, 7.79], [3.32, 3.77, 7.83], [2.81, 8.91, 7.97], [4.05, 6.74, 8.07], [2.7, 5.4, 8.79], [0.07, 0.42, 8.81], [1.06, 4.32, 9.47], [2.74, 2.34, 9.66], [2.1, 7.17, 9.77], [1.75, 0.13, 10.0], [4.41, 8.94, 10.02], [5.1, 2.09, 9.98], [5.36, 6.79, 10.25], [3.85, 4.76, 10.43], [0.02, 3.71, 11.14], [2.74, 8.56, 11.14], [1.68, 2.71, 11.83], [0.08, 0.63, 12.01], [0.54, 5.37, 12.18], [1.08, 8.22, 12.29], [3.83, 7.25, 12.29], [3.29, 0.35, 12.39], [2.84, 5.09, 12.57], [4.44, 3.01, 12.75], [2.76, 2.02, 13.45], [0.0, 6.89, 13.45], [1.08, 1.03, 14.14], [2.67, 8.69, 14.32], [2.22, 3.69, 14.5], [1.68, 6.54, 14.6], [4.44, 5.57, 14.6], [4.98, 8.41, 14.71], [5.43, 3.41, 14.88], [3.83, 1.33, 15.06], [0.0, 0.34, 15.76], [2.76, 5.21, 15.76], [1.68, 9.09, 16.46], [0.08, 7.01, 16.64], [0.54, 2.01, 16.81], [1.08, 4.86, 16.92], [3.83, 3.89, 16.92], [3.29, 6.73, 17.02], [2.84, 1.73, 17.2], [4.44, 9.39, 17.38], [2.76, 8.4, 18.08], [0.0, 3.53, 18.08], [1.08, 7.41, 18.77], [2.67, 5.33, 18.95], [2.22, 0.33, 19.13], [1.68, 3.17, 19.23], [4.44, 2.21, 19.23], [4.98, 5.05, 19.34], [5.43, 0.05, 19.51], [3.83, 7.71, 19.69], [0.0, 6.72, 20.39], [2.76, 1.85, 20.39], [1.68, 5.73, 21.09], [0.08, 3.65, 21.27], [0.54, 8.39, 21.44], [1.08, 1.49, 21.55], [3.83, 0.53, 21.55], [3.29, 3.37, 21.65], [2.84, 8.11, 21.83], [4.44, 6.03, 22.01], [2.76, 5.04, 22.71], [0.0, 0.17, 22.71], [1.08, 4.05, 23.4], [2.67, 1.97, 23.58], [2.22, 6.71, 23.76], [1.68, 9.55, 23.86], [4.44, 8.59, 23.86], [4.96, 1.65, 23.95], [5.43, 6.44, 24.14], [3.86, 4.34, 24.25], [5.49, 3.33, 24.94], [2.73, 8.23, 25.1], [1.54, 2.22, 25.71], [0.01, 0.14, 25.89], [0.46, 4.99, 26.06], [1.02, 7.81, 26.25], [3.94, 6.91, 26.12], [3.2, 9.66, 26.49], [2.8, 4.89, 26.31], [4.22, 2.7, 26.36], [2.69, 1.72, 27.31], [5.44, 6.43, 27.47], [1.08, 0.76, 28.0], [2.43, 8.7, 28.68], [2.18, 3.61, 28.17], [1.76, 6.31, 28.29], [4.38, 4.99, 28.57], [4.77, 7.74, 28.83], [0.02, 2.91, 28.19], [3.92, 1.04, 28.97], [2.61, 5.07, 29.54], [2.76, 2.57, 48.84], [4.23, 0.95, 48.82], [1.47, 0.95, 47.73], [5.32, 2.57, 47.6], [3.46, 2.57, 46.25], [2.18, 0.95, 45.82], [0.89, 2.57, 45.36], [4.55, 2.57, 44.03], [2.91, 0.95, 43.93], [0.16, 0.95, 42.75], [1.8, 2.58, 42.65], [3.64, 2.56, 41.31], [4.93, 0.94, 40.86], [0.7, 2.56, 40.4], [2.55, 2.54, 39.07], [4.19, 0.92, 38.96], [1.43, 0.92, 37.79], [5.31, 2.54, 37.68], [3.46, 2.56, 36.35], [2.17, 0.94, 35.89], [0.89, 2.55, 35.45], [4.53, 2.53, 34.13], [2.88, 0.92, 33.98], [0.06, 0.93, 32.77], [1.75, 2.53, 32.69], [3.62, 2.68, 31.48], [4.8, 0.93, 30.84], [0.54, 2.6, 30.56], [2.76, 9.06, 48.84], [4.23, 7.44, 48.82], [1.47, 7.44, 47.73], [5.32, 9.07, 47.6], [3.46, 9.06, 46.25], [2.18, 7.44, 45.82], [0.89, 9.06, 45.36], [4.55, 9.07, 44.03], [2.91, 7.44, 43.93], [0.16, 7.44, 42.75], [1.8, 9.07, 42.65], [3.64, 9.05, 41.31], [4.93, 7.43, 40.86], [0.7, 9.06, 40.4], [2.55, 9.04, 39.07], [4.19, 7.42, 38.96], [1.43, 7.42, 37.79], [5.31, 9.04, 37.68], [3.46, 9.06, 36.35], [2.17, 7.43, 35.89], [0.87, 9.04, 35.45], [4.57, 9.05, 34.07], [2.92, 7.44, 34.0], [0.16, 7.39, 32.75], [1.81, 9.07, 32.64], [3.65, 8.95, 31.21], [5.09, 7.46, 30.79], [0.79, 9.15, 30.57], [2.76, 5.82, 48.84], [4.23, 4.2, 48.82], [1.47, 4.2, 47.73], [5.32, 5.82, 47.6], [3.46, 5.82, 46.25], [2.18, 4.2, 45.82], [0.89, 5.82, 45.36], [4.55, 5.82, 44.03], [2.91, 4.19, 43.93], [0.16, 4.19, 42.75], [1.8, 5.82, 42.65], [3.64, 5.8, 41.31], [4.93, 4.18, 40.86], [0.7, 5.81, 40.4], [2.55, 5.79, 39.07], [4.19, 4.17, 38.96], [1.43, 4.17, 37.79], [5.31, 5.79, 37.68], [3.46, 5.81, 36.35], [2.17, 4.18, 35.89], [0.9, 5.82, 35.47], [4.58, 5.84, 34.2], [2.93, 4.2, 34.01], [5.68, 4.21, 33.02], [1.84, 5.81, 32.76], [3.65, 5.89, 31.22], [4.93, 4.2, 31.18], [0.83, 5.58, 30.66]], "largest_force_eV_per_A": 0.07}, "notes_on_the_results": {"warnings": ["LaRhO₃'s bare levels, and so the dipole, are those of its partly filled plane, and may be far from a real surface's. So may the line-up, where the crystals hardly bond."]}, "run_times": ["structure search with the learned potential PET-MAD and D3 (184 atoms): 758 s on 16 vCPUs (AMD EPYC).", "r²SCAN+rVV10 potentials and edges of a bulk crystal in our DFT code, 2 runs (14 to 20 atoms): 6 to 17 s each on 16 vCPUs (AMD EPYC, Intel Xeon).", "HSE06 band edges of a bulk crystal in our DFT code (20 atoms): 7 s on 60 vCPUs (AMD EPYC).", "HSE06 band edges of a bulk crystal in our DFT code (14 atoms): 13 s on 16 vCPUs (AMD EPYC).", "r²SCAN+rVV10 relaxation of a slab in our DFT code, 8 runs (84 to 184 atoms): 76 to 3,909 s each on 16 vCPUs (Intel Xeon).", "r²SCAN+rVV10 single point of a slab in our DFT code, 7 runs (84 to 184 atoms): 32 to 320 s each on 16 vCPUs (AMD EPYC, Intel Xeon)."]}